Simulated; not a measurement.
{"formula": "Zr6BAs2", "space_group": "P-62m", "property": "orbital make-up of the electronic states", "method": {"name": "r²SCAN, with Löwdin's projections of the states", "program": "our DFT code", "known_error": "In our tests on 61 crystals, our DFT code and VASP agreed within 0.05 eV on a centre and 1 point on a share nine times in ten, but another choice of orbitals often changes a share by 10 to 60% of itself, and typically moves a centre by 0.1 eV, or by 0.3 for an early metal's d and 0.7 for a metal's p."}, "notes": ["Our DFT code projects the states on free atoms' orbitals, made orthogonal by Löwdin's method, and our own script averages over energy, so counts and shares are approximate.", "A shell's centre is the mean energy of the middle 80% of its filled states, over all its element's atoms, and its marks are the means around their 10% and 90% points. Its count includes its share of the bonds, so a formally empty shell has one too.", "Energies are from the Fermi level, and states are counted down to −17 eV. A shell may have gaps between its marks, so its centre is a mean and needn't be a level. Weight in a distant band can pull a mark far out, and the centre too.", "Densities of states are of both spins, and are converged to about 5%, except beside narrow peaks and in dips. Those at the Fermi level are averaged over about 0.1 eV, so beside a steep edge they take in its tail.", "The rest of the states lies in shells that aren't named, such as most elements' outer s, or in no orbital, as between the atoms. Most metals' empty p shells aren't projected on, so their neighbours' counts and shares take in part of that weight."], "structure": {"cell": {"a": 7.291, "c": 3.671}, "sites": [["Zr", "3f", 0.4053, 0, 0], ["Zr", "3g", 0.7611, 0, 0.5], ["B", "1a", 0, 0, 0], ["As", "2d", "1/3", "2/3", 0.5]], "relaxed_in": "r²SCAN", "starting_structure": "a guess, made by putting other elements into a known structure and scaling its cell"}, "values": {"filled_shells": {"Zr 4d": {"electrons_per_atom": 3.1, "centre_eV": -1.87, "lower_mark_eV": -5.3, "upper_mark_eV": -0.5}, "B 2p": {"electrons_per_atom": 2.6, "centre_eV": -2.31, "lower_mark_eV": -3.4, "upper_mark_eV": -1.0}, "As 4s": {"electrons_per_atom": 1.5, "centre_eV": -11.78, "lower_mark_eV": -12.2, "upper_mark_eV": -10.3}, "As 4p": {"electrons_per_atom": 3.7, "centre_eV": -3.95, "lower_mark_eV": -5.2, "upper_mark_eV": -2.0}}, "states_at_the_fermi_level_per_eV_per_atom": 0.24, "mean_states_per_eV_per_atom_in_ranges_from_the_fermi_level": {"−1.5 to 0 eV": 0.94, "−0.3 to 0 eV": 0.31, "0 to 0.3 eV": 0.28, "0 to 1.5 eV": 0.66}, "shares_at_the_fermi_level_percent": {"Zr 4d": 91, "As 4p": 3, "B 2p": 2, "the rest": 4}, "states_at_the_fermi_level_per_eV_per_atom_of_its_element": {"Zr 4d": 0.32, "B 2p": 0.036, "As 4s": 0.001, "As 4p": 0.034}}, "ground_state": {"method": "r²SCAN", "program": "our DFT code", "energy_above_hull_meV_per_atom": 15, "magnetic_order": "none"}, "notes_on_the_results": {"notes": ["Within 1.5 eV of the Fermi level the density of states, per eV and atom and averaged over about 0.1 eV, is highest (1.45) at −0.85 eV. It stays above half of that from −1.48 to −0.43 eV. Within 1.5 eV of the Fermi level it is lowest (0.23) at +0.05 eV."]}, "run_times": {"this_property": ["Our DFT code, r²SCAN single point with density of states (9 atoms, 360 k-points, 2,178-point k-mesh for the density of states): 23 s on 16 vCPUs (Intel Xeon)."]}}